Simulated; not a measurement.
{"material": "R-3m NaYS₂(10-11) on I4/mmm Bi₂O₂Se(101)", "family": "junctions of semiconductors and insulators", "design": {"substrate": "Bi2O2Se", "film": "NaYS2", "fit": 1}, "method": "One abrupt interface between two stoichiometric slabs in vacuum, at 0 K, with the film strained to the substrate. Indices are on the axes of each space group's standard setting. Each crystal was relaxed beforehand in r²SCAN+rVV10 in VASP. The learned potential PET-MAD ranked its faces and endings, and with D3 chose the arrangement, and but for magnetic metals and some other magnets set the film's thinning and inner displacements and each slab's far face, which DFT holds as they are. r²SCAN+rVV10 in our DFT code (PAW, 480 eV, dipole correction) relaxed up to 6 Å on each side of the interface, and the same atoms of each slab alone, for up to three pairs of endings. The values are those of the pair with the highest work of separation less the cost of its two cuts, which is the potential's. Band edges are those of the unstrained bulk crystals in HSE06, plus any spin–orbit shift, lined up by the atoms' potentials in each slab's middle, and followed to the interface along any field there. The spin–orbit shifts of Bi₂O₂Se are HSE06's own, on that build. They're how far the whole zone's edges move, against the mean potential, when the coupling is turned on. The spin–orbit shifts of NaYS₂ are from r²SCAN in VASP.", "check_against_measurements": {"summary": "The valence offsets were compared with published measurements on 103 pairs, whatever face was measured, and the conduction offsets on 40, many of them derived from measured gaps. They were 0.91 and 0.93 eV off (root mean square). Half of the valence offsets were within 0.38 eV, but 19 missed by over 1 eV, and the worst by 3.9 eV. Sorted afterwards, those with a face that is said to be made neutral by a partly filled plane, or with a warning of a field, did no better than predicting no change, and those with a gap of over 6 eV were about 1.2 eV off. The work and the dipole are unchecked. About a fifth of the library was added after this comparison: most of its magnets, ordered alloys and semimetals, every crystal of over 24 atoms, and those with Pr, Nd or a noble gas.", "properties": {"valence offset": {"bar": "missed, with a mean error in a change of 0.92 eV, against a bar of 0.35 and 1.76 for predicting no change", "least_change_taken_as_resolved": "0.95 eV"}, "conduction offset": {"bar": "missed, with a mean error in a change of 0.70 eV, against a bar of 0.35 and 1.42 for predicting no change", "least_change_taken_as_resolved": "0.95 eV"}}}, "known_limit": "Our DFT code often warns that a k-mesh, which is shifted off Γ, lacks the crystal's symmetry. For 107 bulk crystals with that warning, the HSE06 gaps were within 0.1 eV of VASP's. Its effect on the slabs is untested.", "warnings": ["Nothing tests how far the two crystals would react in time, or whether this interface could be grown. Other faces, endings or oxygen contents can give very different values."], "caution": "Some of these results are doubtful; see the notes after them.", "substrate": {"formula": "Bi2O2Se", "space_group": "I4/mmm", "lattice_lengths_A": [3.884, 3.884, 12.224], "face": "(101)", "cells_in_the_ending": 1, "outer_planes_before_relaxing": "Bi, O at 0.4 Å, Se at 1.3 Å, O at 2.2 Å", "on_the_relaxed_bare_face": "each element's outermost atom lies at a depth of 0.0 Å for Bi, 0.2 Å for O and 1.1 Å for Se", "hse06_gap_eV": 0.86, "r2scan_rvv10_gap_without_spin_orbit_coupling_eV": 0.85, "spin_orbit_coupling_included": true, "bare_ionisation_energy_eV": 4.83, "bare_electron_affinity_eV": 3.98}, "film": {"formula": "NaYS2", "space_group": "R-3m", "lattice_lengths_A": [3.959, 3.959, 19.667], "face": "(10-11)", "cells_in_the_ending": 2, "outer_planes_before_relaxing": "Na, S₂ at 0.8 Å, Y₂ at 1.7 Å, S₂ at 2.6 Å", "on_the_relaxed_bare_face": "each element's outermost atom lies at a depth of 0.0 Å for Na, 0.5 Å for S and 1.6 Å for Y", "note": "The lattice lengths are the unstrained crystal's, and the bare levels the strained film's.", "hse06_gap_eV": 3.18, "r2scan_rvv10_gap_without_spin_orbit_coupling_eV": 2.63, "spin_orbit_coupling_included": true, "bare_ionisation_energy_eV": 5.71, "bare_electron_affinity_eV": 2.53}, "fit": "2 cells of NaYS₂(10-11) on 2 of Bi₂O₂Se(101), with [01-1-1] along [1-1-1], in 49.8 Å² and 108 atoms; the film is strained by −1.9% and −3.6% in the plane and +1.4% along its normal", "values": {"valence_offset_eV": -1.05, "conduction_offset_eV": 1.27, "work_of_separation_J_per_m2": 0.55, "shortest_distance_across_A": 2.26, "interface_dipole_eV": -0.18, "alignment": "straddling (type I), with the lower conduction edge in Bi₂O₂Se and the higher valence edge in Bi₂O₂Se"}, "standard_errors": {}, "definitions": {"valence_offset_eV": "The film's valence edge less the substrate's.", "conduction_offset_eV": "The film's conduction edge less the substrate's.", "work_of_separation_J_per_m2": "The energy to part the interface into two relaxed slabs, with the film still strained.", "shortest_distance_across_A": "The shortest distance between an atom of the substrate and one of the film.", "interface_dipole_eV": "How far joining raises the film's levels against the substrate's, from where a common vacuum level puts them."}, "search": ["the learned potential PET-MAD, with D3's dispersion, relaxed 32 placings, and has a work of separation of 0.62 J/m² for this one", "Bi₂O₂Se ends, before relaxing and in one cell of its face, in Bi, O at 0.4 Å, Se at 1.3 Å, O at 2.2 Å", "NaYS₂(10-11) is made neutral by a partly filled outer plane, and ends, before relaxing and in 2 cells of its face, in Na, S₂ at 0.8 Å, Y₂ at 1.7 Å, S₂ at 2.6 Å"], "other_endings": [], "bonding": "shortest distance across 2.26 Å (Na–O, the film's atom first); contacts within 1.17 times their covalent radii and 0.7 Å of both atoms' shortest: Na–O 2.0 per nm² at 2.26 Å", "structure": {"cell_A": [[1.942, 6.413, 0.0], [-7.769, 0.0, 0.0], [0.0, 0.0, 56.0]], "symbols": "Bi O Se O Bi Bi O Se O Bi Bi O Se O Bi Bi O Se O Bi Bi O Se O Bi Bi O Se O Bi Bi O Se O Bi Bi O Se O Bi Bi O Se O Bi Bi O Se O Bi Bi O Se O Bi Bi O Se O Bi Na S S Y Y S S Na Na S S Y Y S S Na Na S S Y Y S S Na Na S S Y Y S S Na Na S S Y Y S S Na Na S S Y Y S S Na", "substrate_atoms": 60, "positions_from_the_learned_potential_A": [[-3.9, 1.36, 6.53], [-1.94, 2.59, 6.71], [-3.88, 5.84, 7.63], [-3.89, 2.23, 8.51], [-1.94, 3.43, 8.72], [-3.89, 0.46, 10.11], [-1.94, 1.75, 10.39], [-3.88, 4.71, 11.31], [-3.88, 1.2, 12.24], [-1.94, 2.41, 12.62], [-1.94, 5.83, 13.71], [-1.94, 0.62, 14.09], [-3.88, 3.53, 15.02], [-3.88, 0.03, 15.94], [-1.94, 1.23, 16.32], [-1.94, 4.65, 17.41], [-3.88, 5.85, 17.79], [-3.88, 2.35, 18.72], [-1.94, 5.27, 19.64], [-1.94, 0.05, 20.03], [-1.94, 3.48, 21.11], [-3.88, 4.68, 21.5], [-3.89, 1.17, 22.37], [-1.93, 4.12, 23.33], [-3.87, 5.37, 23.67], [-1.93, 2.34, 24.97], [-3.89, 3.56, 25.15], [-3.9, 0.08, 26.17], [-1.94, 3.22, 26.96], [-3.89, 4.31, 27.22], [-0.02, 1.36, 6.53], [-5.83, 2.59, 6.71], [0.01, 5.84, 7.63], [-0.0, 2.23, 8.51], [-5.83, 3.43, 8.72], [-0.0, 0.46, 10.11], [-5.83, 1.75, 10.39], [-0.0, 4.71, 11.31], [-0.0, 1.2, 12.24], [-5.83, 2.41, 12.62], [-5.83, 5.83, 13.71], [-5.83, 0.62, 14.09], [0.0, 3.53, 15.02], [-0.0, 0.03, 15.94], [-5.83, 1.23, 16.32], [-5.83, 4.65, 17.41], [0.0, 5.85, 17.79], [-0.0, 2.35, 18.72], [-5.83, 5.27, 19.64], [-5.83, 0.05, 20.03], [-5.83, 3.48, 21.11], [0.0, 4.68, 21.5], [0.0, 1.17, 22.37], [-5.83, 4.13, 23.32], [-0.02, 5.37, 23.64], [-5.84, 2.37, 24.89], [0.01, 3.6, 25.16], [-7.73, 0.06, 26.16], [-5.83, 3.14, 26.97], [-0.03, 4.43, 27.2], [-5.92, 4.28, 49.47], [-3.96, 2.59, 48.89], [-0.02, 2.46, 48.99], [-2.02, 1.21, 47.86], [-5.85, 1.12, 47.82], [-5.9, 5.77, 47.12], [-1.97, 5.8, 47.07], [-3.92, 3.95, 46.32], [-0.07, 3.93, 46.34], [-1.98, 2.11, 45.37], [-5.89, 2.1, 45.37], [-0.06, 0.37, 44.53], [-3.93, 0.38, 44.54], [-3.94, 5.14, 43.64], [-0.05, 5.14, 43.64], [-1.99, 3.31, 42.82], [-5.88, 3.31, 42.82], [-0.05, 1.48, 42.01], [-3.94, 1.48, 42.01], [-3.94, 6.23, 41.11], [-0.05, 6.23, 41.11], [-1.99, 4.57, 40.21], [-5.88, 4.57, 40.21], [-0.05, 2.74, 39.4], [-3.94, 2.74, 39.4], [-5.88, 0.92, 38.58], [-1.99, 0.92, 38.58], [-1.99, 5.66, 37.68], [-5.88, 5.66, 37.68], [-0.05, 4.0, 36.79], [-3.94, 4.0, 36.79], [-5.88, 2.17, 35.97], [-1.99, 2.17, 35.97], [-3.94, 0.35, 35.16], [-0.05, 0.35, 35.16], [-0.05, 5.11, 34.28], [-3.93, 5.11, 34.28], [-5.87, 3.37, 33.44], [-2.0, 3.37, 33.43], [-3.93, 1.54, 32.43], [-0.06, 1.54, 32.43], [-0.06, 6.11, 31.72], [-3.92, 6.13, 31.67], [-5.89, 4.38, 31.02], [-1.99, 4.34, 30.99], [-3.96, 2.96, 29.87], [-0.03, 2.98, 29.85], [-5.91, 1.42, 28.44]], "relaxed_positions_A": [[-3.9, 1.36, 6.53], [-1.94, 2.59, 6.71], [-3.88, 5.84, 7.63], [-3.89, 2.23, 8.51], [-1.94, 3.43, 8.72], [-3.89, 0.46, 10.11], [-1.94, 1.75, 10.39], [-3.88, 4.71, 11.31], [-3.88, 1.2, 12.24], [-1.94, 2.41, 12.62], [-1.94, 5.83, 13.71], [-1.94, 0.62, 14.09], [-3.88, 3.53, 15.02], [-3.88, 0.03, 15.94], [-1.94, 1.23, 16.32], [-1.94, 4.65, 17.41], [-3.88, 5.85, 17.79], [-3.88, 2.35, 18.72], [-1.94, 5.27, 19.64], [-1.94, 0.05, 20.03], [-1.94, 3.48, 21.11], [-3.88, 4.68, 21.5], [-3.88, 1.15, 22.39], [-1.94, 4.12, 23.34], [-3.88, 5.36, 23.65], [-1.93, 2.36, 24.98], [-3.89, 3.54, 25.15], [-3.91, 0.05, 26.25], [-1.93, 3.2, 26.97], [-3.88, 4.32, 27.21], [-0.02, 1.36, 6.53], [-5.83, 2.59, 6.71], [0.01, 5.84, 7.63], [-0.0, 2.23, 8.51], [-5.83, 3.43, 8.72], [-0.0, 0.46, 10.11], [-5.83, 1.75, 10.39], [0.0, 4.71, 11.31], [0.0, 1.2, 12.24], [-5.83, 2.41, 12.62], [-5.83, 5.83, 13.71], [-5.83, 0.62, 14.09], [0.0, 3.53, 15.02], [0.0, 0.03, 15.94], [-5.83, 1.23, 16.32], [-5.83, 4.65, 17.41], [0.0, 5.85, 17.79], [0.0, 2.35, 18.72], [-5.83, 5.27, 19.64], [-5.83, 0.05, 20.03], [-5.83, 3.48, 21.11], [0.0, 4.68, 21.5], [0.0, 1.15, 22.39], [-5.83, 4.13, 23.33], [-0.01, 5.37, 23.63], [-5.84, 2.39, 24.91], [0.01, 3.58, 25.16], [-7.73, 0.04, 26.24], [-5.83, 3.14, 26.98], [-0.03, 4.42, 27.2], [-5.92, 4.3, 49.54], [-3.96, 2.61, 48.97], [-0.02, 2.48, 49.06], [-2.02, 1.23, 47.93], [-5.85, 1.14, 47.89], [-5.9, 5.79, 47.19], [-1.97, 5.82, 47.14], [-3.92, 3.97, 46.39], [-0.07, 3.95, 46.41], [-1.98, 2.13, 45.44], [-5.89, 2.12, 45.44], [-0.05, 0.39, 44.6], [-3.93, 0.4, 44.61], [-3.94, 5.16, 43.71], [-0.05, 5.16, 43.71], [-1.99, 3.33, 42.89], [-5.88, 3.33, 42.89], [-0.05, 1.5, 42.08], [-3.94, 1.5, 42.08], [-3.93, 6.25, 41.18], [-0.05, 6.25, 41.18], [-1.99, 4.59, 40.28], [-5.88, 4.59, 40.28], [-0.05, 2.76, 39.47], [-3.93, 2.76, 39.47], [-5.88, 0.94, 38.65], [-1.99, 0.94, 38.65], [-1.99, 5.69, 37.76], [-5.88, 5.69, 37.76], [-0.05, 4.02, 36.86], [-3.94, 4.02, 36.86], [-5.88, 2.2, 36.04], [-1.99, 2.2, 36.04], [-3.94, 0.37, 35.23], [-0.05, 0.37, 35.23], [-0.05, 5.13, 34.34], [-3.93, 5.14, 34.33], [-5.87, 3.4, 33.5], [-2.0, 3.4, 33.49], [-3.93, 1.57, 32.49], [-0.05, 1.57, 32.49], [-0.06, 6.13, 31.8], [-3.92, 6.15, 31.75], [-5.89, 4.41, 31.06], [-1.98, 4.36, 31.03], [-3.96, 2.98, 29.94], [-0.03, 2.98, 29.94], [-5.9, 1.44, 28.47]], "largest_force_eV_per_A": 0.038}, "notes_on_the_results": {"warnings": ["NaYS₂'s bare levels, and so the dipole, are those of its partly filled plane, and may be far from a real surface's. So may the line-up, where the crystals hardly bond.", "The comparison with measurements had no search of the whole zone, and took every spin–orbit shift from r²SCAN, so it doesn't test how the edges of Bi₂O₂Se are found here."]}, "run_times": ["structure search with the learned potential PET-MAD and D3 (108 atoms): 156 s on 16 vCPUs (AMD EPYC).", "r²SCAN+rVV10 potentials and edges of a bulk crystal in our DFT code, 2 runs (4 to 5 atoms): 5 to 6 s each on 16 vCPUs (AMD EPYC).", "HSE06 band edges of a bulk crystal in our DFT code, 2 runs (4 to 5 atoms): 6 s each on 16 vCPUs (AMD EPYC).", "r²SCAN+rVV10 relaxation of a slab in our DFT code, 3 runs (48 to 108 atoms): 23 to 382 s each on 16 vCPUs (AMD EPYC, Intel Xeon).", "r²SCAN+rVV10 single point of a slab in our DFT code, 3 runs (48 to 108 atoms): 30 to 250 s each on 16 vCPUs (AMD EPYC, Intel Xeon).", "HSE06 band edges of Bi₂O₂Se, at listed points and over the zone, in our DFT code (5 atoms): 14 s on 16 vCPUs (AMD EPYC).", "HSE06 band edges of Bi₂O₂Se over the zone, without and with spin–orbit coupling, each started from r²SCAN, in our DFT code (5 atoms): 34 s on 16 vCPUs (Intel Xeon).", "HSE06 band edges of NaYS₂, at listed points and over the zone, in our DFT code (4 atoms): 10 s on 16 vCPUs (AMD EPYC)."]}